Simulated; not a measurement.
{"property": "nucleation of a metal on a surface: a small cluster, flat against heaped", "metal": "Rh", "atoms": 2, "substrate": "bare TiC(100)", "series": ["Rh clusters on bare TiC(100), by the number of atoms", "Clusters of 2 atoms on bare TiC(100), by the metal", "Clusters of 2 Rh atoms, by the substrate"], "slab": "The slab was cut from the bulk crystal, with 4 atomic layers. The lowest 2 are held at the bulk's places. Its cell has 104 atoms. ", "method": "Plane-wave PAW DFT, with a dipole correction, a 3×3 k-mesh and 0.15 eV of Gaussian smearing, from which the energies are extrapolated to none. r²SCAN+rVV10 (cutoff 450 eV) chose the structures. RPBE (420 eV) and PBEsol (420 eV) relaxed those again wherever they give a value, with no wider search. All are on r²SCAN+rVV10's lattice. In the DFT code each final energy had a search for lower electronic states with collinear spins, which doesn't try every magnetic order. There is no spin–orbit, zero-point or thermal term, and no vibrations were calculated. The free atom is in each method's lowest state, which needn't be the real atom's.", "search": "The learned potentials PET-MAD-S v1.6.0 and PET-OMat-S v1.0.0 (with D3) and a third one relaxed 350 random, grown and altered starts, and any that split or came within 4.3 Å of its periodic image was dropped. r²SCAN+rVV10 at 450 eV on a 2×2 k-mesh shifted off Γ began to relax 12 of their low structures, and went on with 4, of which 3 had the full settings. A potential also chose some of the relaxations' steps, but every structure here ends on DFT's own forces (at most 0.06 eV/Å, or 0.08 in the other relaxed methods).", "definitions": "A cluster is heaped if an atom sits on top of others, or stands over 1.2 Å above one and clearly further from the slab, so an upright one counts. Any other is called flat, and can be tilted, puckered or even three-dimensional. Either may be a saddle. One under which a bond of the slab has parted counts apart, as reacted. Reactions, alloying and defects weren't searched for. But for their difference, the energies are of the lower of flat and heaped, and a positive binding is a gain.", "known_errors": "This method missed our own marks against measurements. In r²SCAN+rVV10, dimers' binding on metals had a median error of 47% (0.09 eV; always guessing the measured median gives 34%), too strong in 6 of 14, with the right sign in 10 of 11 changes over 0.1 eV. Lone atoms' binding, nearly all on metals, had a median error of 26% (0.53 eV; always guessing the measured median gives 15%), too strong in 21 of 26, with the right sign in 48 of 62 changes over 0.1 eV. Whether the flat cluster of six is the lower gave the observed wetting in 50 of 59 pairs, and wrongly said 'wets' in 9 and 'does not wet' in 0, while guessing that metals alone are wetted gets 50. No nitride, silica or passivated face was among these. A search of twice the effort from another seed, on 25 random pairs of this sort, ended over 0.1 eV lower for 8 of 129 structures and as much higher for 1 (by at most 1.2 eV, or 11% of that one's binding against free atoms). It found 6 forms that the first hadn't, and missed 3. With a denser mesh (and a metal one layer thicker) or a wider sheet, the binding per atom of 12 clusters of four against free atoms moved by at most 0.09 eV (2%). Heaped less flat moved by at most 0.11 eV (10% of its mean size), but for one case whose new search missed the lowest heap, by 2.0 eV.", "energies_eV": {"heaped less flat, for the whole cluster (positive if flat is lower)": {"r²SCAN+rVV10": 3.16, "RPBE": 2.81, "PBEsol": 3.58}, "binding per atom, against lone adatoms": {"r²SCAN+rVV10": 0.39, "RPBE": 0.36, "PBEsol": 0.4}, "binding of the last atom, against a lone adatom": {"r²SCAN+rVV10": 0.77, "RPBE": 0.72, "PBEsol": 0.8}, "energy per atom over the bulk metal": {"r²SCAN+rVV10": 1.24, "RPBE": 0.98, "PBEsol": 1.21}, "binding per atom, against free atoms": {"r²SCAN+rVV10": 4.54, "RPBE": 4.0, "PBEsol": 5.47}}, "agreement_on_the_sign": {"heaped less flat, for the whole cluster (positive if flat is lower)": "all 3 methods agree", "binding per atom, against lone adatoms": "all 3 methods agree"}, "structures_in_r²SCAN+rVV10": {"surface_cell_ang": [[11.02, 0.0], [0.0, 11.02]], "flat": {"shape": "a line", "raised_atoms": 0, "distances_between_neighbours_ang": [2.83], "each_atom's_nearest_in_the_slab_ang": ["C 1.94", "C 1.94"], "heights_over_the_clean_slab's_highest_atom_but_H_ang": [1.68, 1.68], "largest_move_of_a_slab_atom_but_H_ang": 0.36, "bader_charge_e": -0.26, "atoms'_Hirshfeld_moments_muB": [0.0, 0.0], "moment_of_the_cell_muB": 0.0, "work_function_eV": 4.11, "binding_within_the_cluster_lifted_off_and_frozen_eV": 1.66, "binding_of_that_frozen_cluster_to_the_slab_eV": 7.43, "distance_to_its_periodic_image_ang": 8.8, "atoms_from_its_middle_ang": ["Rh 1.18 -0.78 0.00", "Rh -1.18 0.78 0.00"], "nearest_slab_atoms_ang": ["C 0.00 0.00 -1.33", "C -2.52 1.68 -1.59", "C 2.53 -1.68 -1.59", "Ti -2.23 -0.53 -1.77", "Ti 0.37 -2.26 -1.78", "Ti 2.23 0.53 -1.77", "Ti -0.37 2.26 -1.78"]}, "heaped": {"shape": "a line", "raised_atoms": 1, "distances_between_neighbours_ang": [2.39], "each_atom's_nearest_in_the_slab_ang": ["C 2.09, C 2.09", "C 4.13"], "heights_over_the_clean_slab's_highest_atom_but_H_ang": [1.63, 4.02], "largest_move_of_a_slab_atom_but_H_ang": 0.16, "bader_charge_e": -0.07, "atoms'_Hirshfeld_moments_muB": [0.5, 2.2], "moment_of_the_cell_muB": 3.0, "work_function_eV": 4.21, "binding_within_the_cluster_lifted_off_and_frozen_eV": 2.31, "binding_of_that_frozen_cluster_to_the_slab_eV": 3.62, "distance_to_its_periodic_image_ang": 11.0, "atoms_from_its_middle_ang": ["Rh 0.00 -0.01 -1.20", "Rh 0.00 0.01 1.20"], "nearest_slab_atoms_ang": ["C -1.23 0.81 -2.67", "C 1.24 -0.83 -2.67", "Ti 0.94 1.39 -2.95", "Ti -0.93 -1.40 -2.95"]}}, "lone_adatom": {"binding_against_the_free_atom_eV": {"r²SCAN+rVV10": 4.16, "RPBE": 3.64, "PBEsol": 5.07}, "in_r²SCAN+rVV10": {"each_atom's_nearest_in_the_slab_ang": ["C 2.09, C 2.09"], "heights_over_the_clean_slab's_highest_atom_but_H_ang": [1.61], "largest_move_of_a_slab_atom_but_H_ang": 0.16, "bader_charge_e": -0.06, "atoms'_Hirshfeld_moments_muB": [0.0], "moment_of_the_cell_muB": 0.0, "work_function_eV": 4.18}}, "free_atom's_unpaired_electrons": {"r²SCAN+rVV10": 3.0, "RPBE": 3.0, "PBEsol": 3.0}, "bulk_metal_cohesive_energy_eV": {"r²SCAN+rVV10": 5.79, "RPBE": 4.99, "PBEsol": 6.68}, "clean_slab_in_r²SCAN+rVV10": {"work_function_eV": 4.5}, "run_times": ["relaxations with a learned potential, and not DFT, 5 runs (105 to 106 atoms): 1 to 11 s each on one shared H100.", "search for a cluster's structures on the learned potential PET-MAD-S v1.6.0, 2 runs (105 to 106 atoms): 200 to 467 s each on 8 vCPUs (AMD EPYC).", "search for a cluster's structures on the learned potential PET-OMat-S v1.0.0, 2 runs (105 to 106 atoms): 214 to 376 s each on 8 vCPUs (AMD EPYC).", "r²SCAN+rVV10 points of a first look at a cluster, in the DFT code, 7 runs (105 to 106 atoms): 99 to 390 s each on 16 vCPUs (AMD EPYC, Intel Xeon).", "r²SCAN+rVV10 points of a first look at a cluster (first steps chosen on PET-MAD-S v1.6.0, corrected to them), in the DFT code, 6 runs (105 to 106 atoms): 114 to 244 s each on 16 vCPUs (AMD EPYC, Intel Xeon).", "r²SCAN+rVV10 points of a first look at a cluster (first steps chosen on PET-OMat-S v1.0.0, corrected to them), in the DFT code, 5 runs (105 to 106 atoms): 116 to 306 s each on 16 vCPUs (AMD EPYC).", "r²SCAN+rVV10 points that relax a cluster (first steps chosen on PET-OMat-S v1.0.0, corrected to them), in the DFT code (106 atoms): 2,257 s on 16 vCPUs (AMD EPYC).", "r²SCAN+rVV10 points that relax a cluster, with the search for lower states (first steps chosen on PET-OMat-S v1.0.0, corrected to them), in the DFT code, 3 runs (105 to 106 atoms): 361 to 428 s each on 32 vCPUs (AMD EPYC).", "r²SCAN+rVV10 points that relax a cluster, with the search for lower states (first steps chosen on PET-MAD-S v1.6.0, corrected to them), in the DFT code (106 atoms): 391 s on 32 vCPUs (AMD EPYC).", "RPBE points that relax a cluster, with the search for lower states (first steps chosen on PET-OMat-S v1.0.0, corrected to them), in the DFT code, 2 runs (105 to 106 atoms): 161 to 634 s each on 32 vCPUs (AMD EPYC, Intel Xeon).", "PBEsol points that relax a cluster, with the search for lower states (first steps chosen on PET-OMat-S v1.0.0, corrected to them), in the DFT code, 2 runs (105 to 106 atoms): 124 to 188 s each on 32 vCPUs (AMD EPYC).", "r²SCAN+rVV10 single points of a cluster lifted off its slab, with the search for lower states, in the DFT code, 2 runs (2 atoms): 120 to 270 s each on 8 vCPUs (AMD EPYC).", "RPBE points that relax a cluster, with the search for lower states (first steps chosen on PET-MAD-S v1.6.0, corrected to them), in the DFT code (106 atoms): 272 s on 32 vCPUs (AMD EPYC).", "PBEsol points that relax a cluster, with the search for lower states (first steps chosen on PET-MAD-S v1.6.0, corrected to them), in the DFT code (106 atoms): 395 s on 32 vCPUs (Intel Xeon).", "r²SCAN+rVV10 relaxation of a clean slab (104 atoms): 403 s on 16 vCPUs (AMD EPYC).", "test of whether clusters break a slab's bonds, on the learned potential PET-MAD-S v1.6.0 (108 atoms): 257 s on 4 vCPUs (AMD EPYC).", "test of whether clusters break a slab's bonds, on the learned potential PET-OMat-S v1.0.0 (108 atoms): 177 s on 4 vCPUs (AMD EPYC).", "drawing of a cluster's random starts, 14 runs (105 to 110 atoms): 2 to 3 s each on 4 vCPUs (AMD EPYC).", "RPBE relaxation of a clean slab, 2 runs (104 atoms): 24 to 392 s each on 16 vCPUs (AMD EPYC).", "PBEsol relaxation of a clean slab, 2 runs (104 atoms): 23 to 453 s each on 16 vCPUs (AMD EPYC).", "r²SCAN+rVV10 single point of a clean slab, with the search for lower states, in the DFT code (104 atoms): 398 s on 16 vCPUs (AMD EPYC).", "r²SCAN+rVV10 states of a free atom in the DFT code (1 atoms): 35 s on 8 vCPUs (AMD EPYC).", "r²SCAN+rVV10 relaxation of a bulk metal in the DFT code (1 atoms): 9 s on 8 vCPUs (AMD EPYC).", "RPBE single point of a clean slab, with the search for lower states, in the DFT code (104 atoms): 231 s on 16 vCPUs (AMD EPYC).", "RPBE states of a free atom in the DFT code (1 atoms): 13 s on 8 vCPUs (AMD EPYC).", "RPBE relaxation of a bulk metal in the DFT code (1 atoms): 8 s on 8 vCPUs (AMD EPYC).", "PBEsol single point of a clean slab, with the search for lower states, in the DFT code (104 atoms): 243 s on 16 vCPUs (AMD EPYC).", "PBEsol states of a free atom in the DFT code (1 atoms): 15 s on 8 vCPUs (AMD EPYC).", "PBEsol relaxation of a bulk metal in the DFT code (1 atoms): 8 s on 8 vCPUs (AMD EPYC)."]}